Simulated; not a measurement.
{"subject": "Segregation of Pd to the Σ7 (111) twist boundary of Cu (fcc)", "series": ["Guests at the Σ7 (111) twist boundary of Cu (fcc), in which the guest changes", "Pd at the grain boundaries of Cu (fcc), in which the boundary changes", "Pd at the Σ7 (111) twist boundary of fcc metals, in which the host changes"], "method": "Plane-wave PAW r²SCAN, at a cutoff of 450 eV, with no spin–orbit coupling, zero-point energy or entropy. The periodic cell has 273 sites and one guest for every 1.16 nm² of the boundary, 11.6 Å from its images. Its size is fixed, and its second boundary, whose atoms are held, is 14.6 Å away. The learned potential PET-MAD proposed forms at the boundary from 43 starts. r²SCAN relaxed 16 of those forms, mostly the likeliest to be lowest. The perfect crystal, in a cell of 108 sites, was searched likewise. The starts had the guest both on sites and in holes, and an atom that it replaces goes to the perfect crystal. The boundary has more symmetry than the whole cell, so some of the forms that were relaxed may be near copies. Only the lowest of any that match is listed. A guest beside a vacancy wasn't tried, and a large one may lie lower there. Relaxations ran to 0.015 eV/Å, looser than the program's default, on 4 k-points with a Gaussian smearing of 0.25 eV. Each energy is a single point on 20 k-points, at a smearing of 0.15 eV, with a search for lower electronic states, extrapolated to no smearing. In those the program solves a few k-points and interpolates to the rest, which isn't its default, and the search's trials take a coarser mesh. The other cells' meshes are about as dense. The other methods are such single points on r²SCAN's lowest structures, scaled to their own volume of Cu: PBEsol (360 eV, lengths × 0.9964) and RPBE (360 eV, lengths × 1.0269). Neighbours are an element's atoms up to 1.25 times as far as its nearest. A segregation energy is a form's energy less that of the guest's lowest form in the perfect crystal, so a negative one means that the boundary binds it. Whether the guest would dissolve or precipitate isn't tested.", "known_errors": "In our tests on 14 cases in metals, twice the area moved the lowest segregation energy by 0.04 eV on average (6% of the mean size, and at most 0.20 eV), and the change in the work of separation by 0.05 eV on average (5% of the mean size, and at most 0.39 eV). Harder searches on other potentials found a form over 0.05 eV lower, in the bulk or at the boundary, in none of 40 random cases, and on the faces in 1 of 40.", "lab_check": "This sort missed its lab check, of segregation energies in metals. Differences between guests' enthalpies in one metal were off by 0.43 eV, or 139% of their measured size. The median of three of our higher-energy boundaries stood for a polycrystal. Ours is the lowest site's energy at 0 K, while a measurement is made hot, and averages over many sites.", "clean_boundary": {"method": "r²SCAN", "crystal": "fcc", "sigma": 7, "disorientation_deg": 38.21, "energy_J_m2": 0.41, "excess_volume_A": 0.11, "work_of_separation_J_m2": 2.73, "roomiest_hole_radius_A": 1.83, "roomiest_hole_radius_in_the_bulk_A": 1.79, "repeat_in_coincidence_cells": 1, "found_by": "A search of 3,445 trials on interatomic potentials, ranked by the learned PET-MAD, varied the grains' slide, the boundary's number of atoms and its repeat, at the crystal's composition. r²SCAN relaxed the lowest candidates, and this is the lowest of those that ended soundly, or the simplest that ties with it. Another form lies within 3% of its energy."}, "in_the_perfect_crystal": [{"form": "in place of Cu", "r²SCAN": {"site_without_the_guest": {"neighbours": "12 Cu at a mean 2.53 Å", "Voronoi_volume_A3": 11.4}, "guest_to_neighbours_A": {"Cu": [2.57, 2.57, 2.57, 2.57, 2.57, 2.57, 2.57, 2.57, 2.57, 2.57, 2.57, 2.57]}, "guest_Voronoi_volume_A3": 12.0, "largest_move_of_the_host_A": 0.04, "guest_Bader_charge_e": -0.41}}], "at_the_boundary": [{"form": "in place of Cu, 1.1 Å from the plane (the roomiest site)", "r²SCAN": {"site_without_the_guest": {"neighbours": "10 Cu at a mean 2.51 Å", "Voronoi_volume_A3": 11.9}, "guest_to_neighbours_A": {"Cu": [2.41, 2.53, 2.56, 2.57, 2.59, 2.59, 2.6, 2.61, 2.62, 2.63, 2.93]}, "guest_Voronoi_volume_A3": 12.7, "largest_move_of_the_host_A": 0.16, "guest_Bader_charge_e": -0.38, "segregation_energy_eV": -0.02}}, {"form": "in place of Cu, 1.1 Å from the plane", "r²SCAN": {"site_without_the_guest": {"neighbours": "11 Cu at a mean 2.54 Å", "Voronoi_volume_A3": 11.8}, "guest_to_neighbours_A": {"Cu": [2.42, 2.53, 2.54, 2.58, 2.59, 2.6, 2.6, 2.62, 2.62, 2.62, 2.82]}, "guest_Voronoi_volume_A3": 12.6, "largest_move_of_the_host_A": 0.16, "guest_Bader_charge_e": -0.39, "segregation_energy_eV": -0.02}}, {"form": "in place of Cu, 1.1 Å from the plane", "r²SCAN": {"site_without_the_guest": {"neighbours": "11 Cu at a mean 2.54 Å", "Voronoi_volume_A3": 11.8}, "guest_to_neighbours_A": {"Cu": [2.42, 2.52, 2.55, 2.58, 2.59, 2.59, 2.59, 2.61, 2.62, 2.64, 2.83, 2.95]}, "guest_Voronoi_volume_A3": 12.6, "largest_move_of_the_host_A": 0.15, "guest_Bader_charge_e": -0.39, "segregation_energy_eV": -0.02}}, {"form": "in place of Cu, 1.1 Å from the plane", "r²SCAN": {"site_without_the_guest": {"neighbours": "12 Cu at a mean 2.55 Å", "Voronoi_volume_A3": 11.7}, "guest_to_neighbours_A": {"Cu": [2.49, 2.53, 2.55, 2.56, 2.59, 2.59, 2.6, 2.6, 2.62, 2.63, 2.63, 2.8]}, "guest_Voronoi_volume_A3": 12.4, "largest_move_of_the_host_A": 0.11, "guest_Bader_charge_e": -0.41, "segregation_energy_eV": -0.02}}, {"form": "in place of Cu, 3.1 Å from the plane (the tightest site)", "r²SCAN": {"site_without_the_guest": {"neighbours": "12 Cu at a mean 2.53 Å", "Voronoi_volume_A3": 11.4}, "guest_to_neighbours_A": {"Cu": [2.56, 2.56, 2.57, 2.57, 2.57, 2.57, 2.57, 2.57, 2.57, 2.57, 2.58, 2.58]}, "guest_Voronoi_volume_A3": 12.0, "largest_move_of_the_host_A": 0.07, "guest_Bader_charge_e": -0.42, "segregation_energy_eV": 0.03}}], "lowest_form": {"segregation_energy_eV": {"r²SCAN": -0.02, "PBEsol": -0.01, "RPBE": 0.0}, "agreement": "In r²SCAN, PBEsol and RPBE the value is within 0.05 eV of zero."}, "cohesion": {"method": "The cell is parted at the weakest cut that was found for the clean boundary (others may be as weak) by 13 Å of vacuum, with a dipole correction, and relaxed. The change in the work of separation is the guest's energy on the faces less that in its lowest form at the boundary (Rice and Wang's measure), so a positive one strengthens it and a negative one embrittles it. This is ideal brittle parting, with no plasticity, and it matters only as far as the guest gathers there. r²SCAN relaxed 2 of the potential's forms on the faces.", "lab_check": "This sort passed its lab check, of the sign of a guest's effect on cohesion in metals. Most of those measurements are loose, and the size of the change is unchecked.", "with_the_guest_in_its_lowest_form_on_or_just_under_either_face": {"form": "in place of Cu, in the outermost plane of a face", "r²SCAN": {"site_without_the_guest": {"neighbours": "9 Cu at a mean 2.52 Å"}, "guest_to_neighbours_A": {"Cu": [2.57, 2.57, 2.57, 2.57, 2.57, 2.57, 2.59, 2.6, 2.6]}, "largest_move_of_the_host_A": 0.06, "guest_Bader_charge_e": -0.39, "change_in_work_function_eV": 0.01, "segregation_energy_eV": -0.2}, "change_in_work_of_separation_eV_per_guest": {"r²SCAN": -0.18, "PBEsol": -0.15, "RPBE": -0.15}, "at_this_coverage": {"r²SCAN": {"J_m2": -0.02, "percent_of_the_clean_work": -0.9}}, "agreement": "The methods agree on the sign. In r²SCAN, PBEsol and RPBE it lowers the work of separation of the boundary. They span 0.03 eV, or 17% of the largest."}, "with_the_guest_left_where_that_cut_finds_it": "the same form"}, "structure": {"about": "The lowest form at the boundary, relaxed in r²SCAN, in Å, from the guest outwards. The boundary is normal to z.", "cell": [[10.034, 5.793, 0.0], [-10.034, 5.793, 0.0], [0.919, 1.847, 27.057]], "atoms": "Pd 0.00 0.00 0.00; Cu 0.05 0.58 -2.34; Cu -0.51 -2.48 0.02; Cu 1.97 -1.63 0.00; Cu -0.97 -1.06 2.13; Cu -2.48 -0.75 0.06; Cu 1.47 -0.22 2.12; Cu -1.89 1.79 0.08; Cu -0.46 1.45 2.13; Cu 0.52 2.56 0.03; Cu 2.46 0.92 0.02; Cu 0.54 -1.95 -2.12; Cu -1.80 -1.18 -2.16; Cu 2.44 -0.34 -2.11; Cu -2.38 1.28 -2.17; Cu 0.96 -2.68 2.10; Cu 1.95 2.16 -2.09; Cu -2.85 0.62 2.11; Cu 1.92 2.27 2.11; Cu -0.49 2.99 -2.12; Cu 1.50 -4.05 0.07; Cu 4.27 -0.72 0.07; Cu -2.83 -3.30 0.03; Cu -1.42 -3.53 2.11; Cu -0.43 -0.88 -4.25; Cu -4.28 0.90 0.02; Cu -3.35 -1.89 2.10; Cu 3.36 -1.88 2.10; Cu 0.49 -1.31 4.17; Cu 2.84 3.38 0.01; Cu -1.40 -3.63 -2.09; Cu -1.42 0.34 4.18; Cu 3.84 0.63 2.12; Cu -1.43 4.20 0.00; Cu 0.97 1.17 4.18; Cu 0.00 3.92 2.10; Cu -2.39 3.12 2.11; Cu 2.86 -2.80 -2.12; Cu 1.51 0.79 -4.24; Cu -0.94 1.63 -4.26; Cu -4.23 -0.34 -2.11; Cu 1.95 -1.70 -4.20; Cu 4.29 1.28 -2.16; Cu -0.94 -4.90 0.02; Cu -4.78 -1.61 0.00; Cu -2.82 -0.06 -4.21; Cu -1.91 -2.15 4.18; Cu 3.87 -3.29 0.02; Cu 2.89 -0.49 4.17; Cu 0.95 -4.52 -2.17; Cu -0.94 2.83 4.17; Cu -3.86 3.37 0.02; Cu 4.85 1.76 0.08; Cu 0.92 5.08 0.07; Cu -3.83 -2.80 -2.11; Cu -2.80 3.84 -2.12; Cu 1.53 4.60 -2.16; Cu 0.03 -3.35 -4.19; Cu 0.99 3.25 -4.19; Cu -2.36 -2.54 -4.19; Cu 4.88 -1.19 -2.16; Cu 0.49 -5.16 2.12; Cu -4.73 2.17 -2.09; Cu 0.01 -3.79 4.17; Cu -5.23 -0.22 2.10; Cu 2.40 -2.97 4.17; Cu -3.81 -0.49 4.17; Cu -4.76 2.26 2.11; Cu -3.33 2.00 4.17; Cu 4.30 3.11 2.10; Cu 3.36 2.00 4.17; Cu 3.87 -0.06 -4.21; Cu 1.44 3.65 4.17; Cu -3.31 2.45 -4.19; Cu 3.38 2.45 -4.19; Cu -1.40 4.10 -4.20; Cu 5.73 -1.05 2.13; Cu 0.01 0.06 6.24; Cu 1.00 -0.59 -6.28; Cu 2.42 -4.18 -4.21; Cu -1.40 0.23 -6.29; Cu 4.33 -2.54 -4.19; Cu -4.74 -1.70 -4.20; Cu 0.52 1.89 -6.28; Cu -6.69 0.00 0.09; Cu 6.69 0.00 0.10; Cu -0.47 -2.42 6.24; Cu 4.79 -2.15 4.18; Cu 1.93 -1.59 6.24; Cu -2.37 -0.76 6.24; Cu -5.20 0.79 -4.19; Cu -0.92 -2.25 -6.27; Cu 5.27 0.34 4.18; Cu 6.23 1.43 2.13; Cu -1.90 1.72 6.23; Cu 2.40 0.90 6.24; Cu 0.49 2.55 6.24; Cu -0.46 5.31 4.17; Cu -6.15 -1.95 -2.12; Cu -1.86 -5.01 -4.19; Cu 2.92 1.07 -6.28; Cu -6.65 0.56 -2.19; Cu 6.73 0.56 -2.18; Cu -1.88 2.73 -6.28; Cu 1.47 -3.07 -6.27; Cu -5.72 1.17 4.17; Cu -3.30 -1.42 -6.26; Cu 3.38 -1.42 -6.26; Cu 5.76 1.62 -4.21; Cu -3.78 1.07 -6.26; Cu 1.45 -4.07 6.23; Cu -6.20 -1.31 4.17; Cu -7.15 1.44 2.12; Cu 6.26 -0.87 -4.21; Cu 2.43 3.54 -6.26; Cu -2.86 -3.24 6.24; Cu -4.29 0.90 6.24; Cu 4.32 -0.76 6.24; Cu 0.04 4.37 -6.26; Cu 5.74 2.82 4.17; Cu 2.88 3.38 6.24; Cu -1.42 4.21 6.24; Cu -0.43 -4.73 -6.26; Cu -2.83 -3.91 -6.26; Cu -4.76 -1.58 6.24; Cu -7.65 -1.05 2.12; Cu 3.83 -3.24 6.24; Cu 4.79 1.72 6.23; Cu -3.81 3.37 6.24; Cu 0.97 5.03 6.24; Cu 5.30 0.24 -6.27; Cu -7.12 -0.87 -4.21; Cu 0.04 0.52 -8.34; Cu 7.18 -1.31 4.18; Cu 8.15 -0.22 2.11; Cu -0.93 -1.05 8.31; Cu -0.47 1.44 8.29; Cu 1.45 -0.20 8.30; Cu -5.69 -0.59 -6.26; Cu 0.52 -1.97 -8.33; Cu -1.87 -1.14 -8.33; Cu 2.43 -0.31 -8.33; Cu -5.22 -3.07 -6.26; Cu -2.35 1.35 -8.33; Cu 0.98 -2.68 8.29; Cu -2.86 0.63 8.29; Cu 7.66 1.17 4.18; Cu 5.77 -2.25 -6.26; Cu 1.91 2.28 8.31; Cu 1.96 2.17 -8.33; Cu -0.44 3.00 -8.34; Cu -6.17 1.89 -6.26; Cu -8.11 0.34 4.18; Cu -1.44 -3.51 8.31; Cu -6.68 0.06 6.24; Cu -3.32 -1.85 8.32; Cu 3.83 0.63 8.29; Cu 3.36 -1.85 8.32; Cu 6.70 0.06 6.24; Cu -2.36 3.11 8.29; Cu -1.39 -3.63 -8.33; Cu 0.02 3.94 8.32; Cu 2.91 -2.79 -8.33; Cu -4.26 -0.31 -8.33; Cu 9.14 -0.35 -2.11; Cu 4.35 1.35 -8.33; Cu 1.00 -4.45 -8.33; Cu -3.78 -2.79 -8.33; Cu 4.82 -1.14 -8.33; Cu -5.24 -0.20 8.30; Cu -4.74 2.17 -8.33; Cu -4.78 2.28 8.31; Cu 4.33 3.11 8.29; Cu 2.41 4.75 8.31; Cu 7.69 -0.59 -6.27; Cu 5.76 -1.05 8.31; Cu -8.08 0.23 -6.27; Cu -9.51 -0.06 -4.21; Cu -0.44 -0.86 -10.40; Cu -1.47 0.31 10.34; Cu 6.22 1.44 8.30; Cu 0.54 -1.30 10.39; Cu 0.96 1.16 10.39; Cu 1.47 0.79 -10.39; Cu -6.17 -1.97 -8.33; Cu -0.91 1.63 -10.40; Cu -6.65 0.52 -8.33; Cu 1.95 -1.69 -10.39; Cu 6.73 0.52 -8.33; Cu -0.89 2.78 10.34; Cu -2.82 -0.03 -10.39; Cu 2.86 -0.45 10.38; Cu -1.89 -2.13 10.41; Cu 0.04 -3.34 -10.39; Cu 1.00 3.28 -10.39; Cu -2.34 -2.52 -10.39; Cu 0.02 -3.72 10.32; Cu -3.32 2.07 10.32; Cu 2.46 -3.01 10.34; Cu 3.37 2.07 10.32; Cu -7.16 1.44 8.29; Cu 9.09 0.90 6.24; Cu -3.83 -0.45 10.38; Cu 3.87 -0.03 -10.39; Cu 1.45 3.67 10.41; Cu -3.30 2.45 -10.40; Cu 7.20 -1.96 -8.33; Cu 3.39 2.45 -10.40; Cu -1.39 4.11 -10.39; Cu 2.43 -4.17 -10.39; Cu 4.35 -2.52 -10.39; Cu -4.74 -1.68 -10.39; Cu 5.21 0.31 10.34; Cu 8.14 -0.20 8.30; Cu -5.22 0.79 -10.39; Cu 4.80 -2.13 10.41; Cu -2.80 4.49 10.39; Cu -1.87 -5.00 -10.39; Cu -0.49 5.35 10.38; Cu 0.52 -5.83 -10.38; Cu -5.73 1.16 10.39; Cu -4.26 -4.16 -10.39; Cu -8.56 -1.14 -8.33; Cu -6.15 -1.30 10.39; Cu 6.25 -0.86 -10.40; Cu 5.80 2.78 10.34; Cu 9.12 -0.31 -8.32; Cu 0.98 -0.58 -12.46; Cu -1.39 0.26 -12.45; Cu 1.44 -0.11 12.50; Cu 0.52 1.90 -12.46; Cu -0.90 0.77 12.57; Cu -7.13 -0.86 -10.39; Cu -0.50 -1.79 12.52; Cu -9.55 0.63 8.29; Cu -0.91 -2.24 -12.47; Cu 0.94 2.40 12.52; Cu 2.90 1.07 -12.44; Cu -2.82 -0.94 12.52; Cu -1.86 2.75 -12.46; Cu 1.48 -3.05 -12.46; Cu -3.29 -1.41 -12.44; Cu 7.65 1.16 10.39; Cu 1.85 -2.55 12.57; Cu 3.40 -1.41 -12.44; Cu -3.79 1.07 -12.44; Cu -1.49 3.24 12.57; Cu -3.34 1.48 12.59; Cu 3.35 1.48 12.59; Cu 3.87 -0.94 12.52; Cu -8.16 0.31 10.34; Cu 0.05 4.38 -12.44; Cu 0.01 -4.31 12.59; Cu -0.45 -4.72 -12.44; Cu -2.82 -3.89 -12.46; Cu 0.53 4.85 12.52; Cu 2.84 4.00 12.52; Cu 5.29 0.26 -12.45; Cu -5.25 -0.11 12.50; Cu 3.86 -3.89 -12.45; Cu -3.84 4.00 12.52; Cu -5.71 -0.58 -12.46; Cu -5.21 -3.05 -12.46; Cu 5.79 0.77 12.57; Cu 5.78 -2.24 -12.47; Cu -5.75 2.40 12.52; Cu 5.20 3.24 12.57; Cu 7.67 -0.58 -12.46; Cu -7.59 0.77 12.57; Cu -7.60 -2.24 -12.47; Cu -8.08 0.26 -12.44; Cu 7.63 2.40 12.52; Cu 8.13 -0.11 12.50"}, "run_times": ["relaxations with the learned potential PET-MAD, which propose the guest's sites, 3 runs (108 to 273 atoms): 119 to 390 s each on 16 vCPUs (AMD EPYC, Intel Xeon).", "r²SCAN relaxation, 4 runs (108 to 109 atoms): 95 to 581 s each on 8 vCPUs (AMD EPYC, Intel Xeon).", "r²SCAN single point, with a search for lower electronic states, in the DFT code, 2 runs (108 atoms): 354 to 399 s each on 16 vCPUs (AMD EPYC).", "PBEsol stresses of the perfect crystal, for its lattice, in the DFT code (1 atoms): 4 s on 16 vCPUs (AMD EPYC).", "PBEsol single point, with a search for lower electronic states, in the DFT code, 2 runs (108 atoms): 319 to 755 s each on 8 vCPUs (AMD EPYC, AMD EPYC 9755).", "RPBE stresses of the perfect crystal, for its lattice, in the DFT code (1 atoms): 5 s on 16 vCPUs (AMD EPYC).", "RPBE single point, with a search for lower electronic states, in the DFT code, 2 runs (108 atoms): 466 to 731 s each on 8 vCPUs (AMD EPYC, Intel Xeon).", "r²SCAN relaxation, 11 runs (273 atoms): 173 to 609 s each on 32 vCPUs (AMD EPYC, Intel Xeon).", "r²SCAN relaxation, 10 runs (273 atoms): 15 to 23 s each on one H100.", "r²SCAN single point, with a search for lower electronic states, in the DFT code (273 atoms): 1,447 s on 32 vCPUs (Intel Xeon).", "r²SCAN single point, with a search for lower electronic states, in the DFT code, 8 runs (273 atoms): 86 to 131 s each on one H100.", "PBEsol single point, with a search for lower electronic states, in the DFT code, 2 runs (273 atoms): 46 to 66 s each on one H100.", "PBEsol single point, with a search for lower electronic states, in the DFT code, 2 runs (273 atoms): 43 to 69 s each on one H200.", "RPBE single point, with a search for lower electronic states, in the DFT code, 2 runs (273 atoms): 48 to 71 s each on one H100.", "RPBE single point, with a search for lower electronic states, in the DFT code, 2 runs (273 atoms): 49 to 71 s each on one H200.", "r²SCAN relaxation (273 atoms): 20 s on one H200.", "r²SCAN single point, with a search for lower electronic states, in the DFT code (273 atoms): 140 s on one H200."]}